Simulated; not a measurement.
{"formula": "Cs4GaBr7", "space_group": "C2", "property": "band gap", "method": {"name": "HSE06, without phonons or spin–orbit coupling, but for the values that name the coupling", "program": "dft", "known_error": "In our tests on 31 oxides and halides of Zn, Cd, Ga, In, Ge, Sn or Sb, HSE06's gap was nearly always narrower than the measured one, by 0.55 eV on average."}, "notes": ["Coordinates of k are in the reciprocal axes of the conventional cell."], "values": {"band_gap_eV": 3.72, "gap_type": "indirect, but nearly direct", "valence_top_at": "zone-boundary point k = (1, 0, 0)", "conduction_bottom_at": "Γ", "least_direct_gap_eV": 3.74, "least_direct_gap_at": "Γ", "band_gap_with_spin_orbit_eV": 3.65}, "structure": {"cell": {"a": 15.051, "b": 7.145, "c": 10.45, "beta": 119.95}, "sites": [["Cs", "4c", 0.1328, 0.0078, 0.8249], ["Cs", "4c", 0.148, 0.5, 0.5171], ["Ga", "2a", 0, 0.4866, 0], ["Br", "2a", 0, 0.8128, 0], ["Br", "4c", 0.0966, 0.5018, 0.8324], ["Br", "4c", 0.122, 0.9979, 0.4782], ["Br", "4c", 0.1345, 0.3057, 0.1766]], "relaxed_in": "r²SCAN+rVV10", "starting_structure": "a guess, made by putting other elements into a known structure and scaling its cell"}, "ground_state": {"method": "r²SCAN+rVV10", "program": "dft", "energy_above_hull_meV_per_atom": 84, "band_gap_eV": 2.96, "magnetic_order": "none"}, "notes_on_the_results": {"notes": ["The gap with spin–orbit coupling is HSE06's, less the 0.07 eV that the coupling takes from the gap in r²SCAN on this structure."]}, "run_times": {"this_property": ["HSE06 single point with band energies (12 atoms, 30 k-points, bands at 4 k-points): 44 s on 32 vCPUs (Intel Xeon).", "r²SCAN single point (12 atoms, 24 k-points): 18 s on 4 vCPUs (Intel Xeon).", "r²SCAN single point (12 atoms, 100 k-points): 5 s on 16 vCPUs (AMD EPYC).", "r²SCAN single point with band energies (12 atoms, 24 k-points, bands at 64 k-points): 20 s on 16 vCPUs (Intel Xeon).", "r²SCAN single point with band energies (12 atoms, 24 k-points, bands at 11 k-points): 21 s on 4 vCPUs (Intel Xeon).", "r²SCAN+SOC single point with band energies (12 atoms, 24 k-points, with a search for the band edges over many further k-points): 35 s on 16 vCPUs (AMD EPYC).", "Together these used 42 vCPU-minutes.", "Of these, the runs added for a study of the band edges with spin–orbit coupling (methods run: r²SCAN, r²SCAN+SOC) used 19 vCPU-minutes.", "A calculation may also rest on runs that weren't added for it."]}}